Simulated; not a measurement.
{"material": "P2₁/c As₂S₃(010) on R-3m NaHF₂(01-12)", "family": "junctions of semiconductors and insulators", "design": {"substrate": "NaHF2", "film": "As2S3", "fit": 1}, "method": "One abrupt interface between two stoichiometric slabs in vacuum, at 0 K, with the film strained to the substrate. Indices are on the axes of each space group's standard setting. Each crystal was relaxed beforehand in r²SCAN+rVV10 in VASP. The learned potential PET-MAD ranked its faces and endings, and with D3 chose the arrangement, and but for magnetic metals and some other magnets set the film's thinning and inner displacements and each slab's far face, which DFT holds as they are. r²SCAN+rVV10 in our DFT code (PAW, 480 eV, dipole correction) relaxed up to 6 Å on each side of the interface, and the same atoms of each slab alone, for up to three pairs of endings. The values are those of the pair with the highest work of separation less the cost of its two cuts, which is the potential's less what the bare slabs gain in DFT. Band edges are those of the unstrained bulk crystals in HSE06, plus any spin–orbit shift from r²SCAN in VASP, lined up by the atoms' potentials in each slab's middle, and followed to the interface along any field there.", "check_against_measurements": {"summary": "The valence offsets were compared with published measurements on 103 pairs, whatever face was measured, and the conduction offsets on 40, many of them derived from measured gaps. They were 0.91 and 0.93 eV off (root mean square). Half of the valence offsets were within 0.38 eV, but 19 missed by over 1 eV, and the worst by 3.9 eV. Sorted afterwards, those with a face that is said to be made neutral by a partly filled plane, or with a warning of a field, did no better than predicting no change, and those with a gap of over 6 eV were about 1.2 eV off. The work and the dipole are unchecked. About a fifth of the library was added after this comparison: most of its magnets, ordered alloys and semimetals, every crystal of over 24 atoms, and those with Pr, Nd or a noble gas.", "properties": {"valence offset": {"bar": "missed, with a mean error in a change of 0.92 eV, against a bar of 0.35 and 1.76 for predicting no change", "least_change_taken_as_resolved": "0.95 eV"}, "conduction offset": {"bar": "missed, with a mean error in a change of 0.70 eV, against a bar of 0.35 and 1.42 for predicting no change", "least_change_taken_as_resolved": "0.95 eV"}}}, "known_limit": "Our DFT code often warns that a k-mesh, which is shifted off Γ, lacks the crystal's symmetry. For 107 bulk crystals with that warning, the HSE06 gaps were within 0.1 eV of VASP's. Its effect on the slabs is untested.", "warnings": ["Nothing tests how far the two crystals would react in time, or whether this interface could be grown. Other faces, endings or oxygen contents can give very different values."], "substrate": {"formula": "NaHF2", "space_group": "R-3m", "lattice_lengths_A": [3.359, 3.359, 13.72], "face": "(01-12)", "cells_in_the_ending": 1, "outer_planes_before_relaxing": "F, NaH at 0.4 Å, F at 0.9 Å, F at 2.7 Å", "on_the_relaxed_bare_face": "each element's outermost atom lies at a depth of 0.0 Å for F, 0.4 Å for H and 0.5 Å for Na", "hse06_gap_eV": 9.41, "r2scan_rvv10_gap_without_spin_orbit_coupling_eV": 7.84, "spin_orbit_coupling_included": false, "bare_ionisation_energy_eV": 9.85, "bare_electron_affinity_eV": 0.44}, "film": {"formula": "As2S3", "space_group": "P2_1/c", "lattice_lengths_A": [4.258, 9.609, 12.206], "face": "(010)", "cells_in_the_ending": 1, "outer_planes_before_relaxing": "S₂, As₂S at 0.9 Å, As₂S at 2.0 Å, S₂ at 2.7 Å", "on_the_relaxed_bare_face": "each element's outermost atom lies at a depth of 0.0 Å for S and 0.7 Å for As", "note": "The lattice lengths are the unstrained crystal's, and the bare levels the strained film's.", "hse06_gap_eV": 2.7, "r2scan_rvv10_gap_without_spin_orbit_coupling_eV": 2.06, "spin_orbit_coupling_included": true, "bare_ionisation_energy_eV": 6.34, "bare_electron_affinity_eV": 3.64}, "fit": "2 cells of As₂S₃(010) on 6 of NaHF₂(01-12), with [100] along [4-1-3-1], in 100.1 Å² and 248 atoms; the film is strained by +5.0% and −2.4% in the plane and −0.9% along its normal", "values": {"valence_offset_eV": 3.6, "conduction_offset_eV": -3.1, "work_of_separation_J_per_m2": 0.2, "shortest_distance_across_A": 2.97, "interface_dipole_eV": 0.1, "alignment": "straddling (type I), with the lower conduction edge in As₂S₃ and the higher valence edge in As₂S₃"}, "standard_errors": {}, "definitions": {"valence_offset_eV": "The film's valence edge less the substrate's.", "conduction_offset_eV": "The film's conduction edge less the substrate's.", "work_of_separation_J_per_m2": "The energy to part the interface into two relaxed slabs, with the film still strained.", "shortest_distance_across_A": "The shortest distance between an atom of the substrate and one of the film.", "interface_dipole_eV": "How far joining raises the film's levels against the substrate's, from where a common vacuum level puts them."}, "search": ["the learned potential PET-MAD, with D3's dispersion, relaxed 32 placings, and has a work of separation of 0.22 J/m² for this one", "NaHF₂ ends, before relaxing and in one cell of its face, in F, NaH at 0.4 Å, F at 0.9 Å, F at 2.7 Å", "As₂S₃ ends, before relaxing and in one cell of its face, in S₂, As₂S at 0.9 Å, As₂S at 2.0 Å, S₂ at 2.7 Å"], "other_endings": [], "bonding": "shortest distance across 2.97 Å (S–Na, the film's atom first); contacts within 1.17 times their covalent radii and 0.7 Å of both atoms' shortest: S–Na 3.0 per nm² at 2.97–3.15 Å", "structure": {"cell_A": [[6.718, 4.968, 0.0], [-6.718, 9.935, 0.0], [0.0, 0.0, 50.4]], "symbols": "F Na H F F Na H F F Na H F F Na H F F Na H F F Na H F F Na H F F Na H F F Na H F F Na H F F Na H F F Na H F F Na H F F Na H F F Na H F F Na H F F Na H F F Na H F F Na H F F Na H F F Na H F F Na H F F Na H F F Na H F F Na H F F Na H F F Na H F F Na H F F Na H F F Na H F F Na H F F Na H F F Na H F F Na H F F Na H F F Na H F F Na H F F Na H F F Na H F F Na H F F Na H F F Na H F S S As As S S As As S S S S As As S S As As S S S S As As S S As As S S S S As As S S As As S S S S As As S S As As S S S S As As S S As As S S S S As As S S As As S S S S As As S S As As S S", "substrate_atoms": 168, "positions_from_the_learned_potential_A": [[-1.68, 6.55, 7.01], [-0.0, 7.92, 7.45], [-1.68, 5.53, 7.37], [-1.68, 9.38, 7.78], [-0.0, 7.75, 9.7], [-1.68, 9.2, 10.09], [-0.0, 6.71, 10.14], [-0.0, 5.66, 10.57], [-1.68, 8.92, 12.37], [-0.0, 5.39, 12.82], [-1.68, 7.88, 12.82], [-1.68, 6.83, 13.26], [-0.0, 5.09, 15.05], [-1.68, 6.53, 15.5], [-0.0, 9.01, 15.5], [-3.36, 7.97, 15.94], [-1.68, 6.23, 17.73], [-0.0, 7.66, 18.17], [-1.68, 5.18, 18.17], [-1.68, 9.1, 18.62], [0.01, 7.38, 20.44], [-1.68, 8.81, 20.9], [0.01, 6.34, 20.89], [-3.39, 5.33, 21.35], [-1.69, 8.66, 23.19], [-3.39, 5.12, 23.64], [-1.68, 7.53, 23.57], [-1.67, 6.49, 23.87], [-1.68, 11.52, 7.01], [-0.0, 12.89, 7.45], [-1.68, 10.49, 7.37], [5.04, 4.42, 7.78], [-0.0, 12.72, 9.7], [5.04, 4.23, 10.09], [-0.0, 11.68, 10.14], [-0.0, 10.63, 10.57], [5.04, 3.95, 12.37], [-0.0, 10.36, 12.82], [-1.68, 12.84, 12.82], [-1.68, 11.8, 13.26], [-0.0, 10.06, 15.05], [-1.68, 11.5, 15.5], [-0.0, 13.98, 15.5], [3.36, 3.0, 15.94], [-1.68, 11.19, 17.73], [-0.0, 12.63, 18.17], [-1.68, 10.15, 18.17], [5.04, 4.13, 18.62], [0.01, 12.38, 20.43], [5.06, 3.89, 20.9], [-0.01, 11.33, 20.86], [-3.35, 10.29, 21.28], [-1.64, 13.64, 23.21], [-3.33, 10.14, 23.5], [-1.66, 12.54, 23.64], [-1.67, 11.52, 24.03], [1.68, 1.58, 7.01], [3.36, 2.96, 7.45], [-5.04, 10.49, 7.37], [1.68, 4.42, 7.78], [3.36, 2.78, 9.7], [1.68, 4.23, 10.09], [-3.36, 11.68, 10.14], [-3.36, 10.63, 10.57], [1.68, 3.95, 12.37], [-3.36, 10.36, 12.82], [1.68, 2.91, 12.82], [1.68, 1.86, 13.26], [-3.36, 10.06, 15.05], [1.68, 1.56, 15.5], [3.36, 4.04, 15.5], [0.0, 3.0, 15.94], [1.68, 1.26, 17.73], [3.36, 2.7, 18.17], [-5.04, 10.15, 18.17], [1.68, 4.13, 18.62], [-3.35, 12.39, 20.43], [1.67, 3.87, 20.89], [-3.35, 11.35, 20.85], [0.04, 0.36, 21.29], [1.7, 3.6, 23.21], [0.05, 0.2, 23.52], [1.72, 2.56, 23.7], [1.74, 1.54, 24.18], [1.68, 6.55, 7.01], [3.36, 7.92, 7.45], [1.68, 5.53, 7.37], [1.68, 9.38, 7.78], [3.36, 7.75, 9.7], [1.68, 9.2, 10.09], [3.36, 6.71, 10.14], [3.36, 5.66, 10.57], [1.68, 8.92, 12.37], [3.36, 5.39, 12.82], [1.68, 7.88, 12.82], [1.68, 6.83, 13.26], [3.36, 5.09, 15.05], [1.68, 6.53, 15.5], [3.36, 9.01, 15.5], [0.0, 7.97, 15.94], [1.68, 6.23, 17.73], [3.36, 7.66, 18.17], [1.68, 5.18, 18.17], [1.68, 9.1, 18.62], [3.36, 7.41, 20.43], [1.67, 8.84, 20.91], [3.36, 6.36, 20.83], [-0.0, 5.3, 21.33], [1.66, 8.69, 23.2], [-0.01, 5.07, 23.61], [1.65, 7.55, 23.51], [1.65, 6.49, 23.74], [1.68, 11.52, 7.01], [-3.36, 7.92, 7.45], [1.68, 10.49, 7.37], [-5.04, 9.38, 7.78], [-3.36, 7.75, 9.7], [-5.04, 9.2, 10.09], [-3.36, 6.71, 10.14], [-3.36, 5.66, 10.57], [-5.04, 8.92, 12.37], [-3.36, 5.39, 12.82], [-5.04, 7.88, 12.82], [1.68, 11.8, 13.26], [-3.36, 5.09, 15.05], [1.68, 11.5, 15.5], [-3.36, 9.01, 15.5], [0.0, 12.93, 15.94], [1.68, 11.19, 17.73], [-3.36, 7.66, 18.17], [1.68, 10.15, 18.17], [-5.04, 9.1, 18.62], [-3.36, 7.39, 20.43], [-5.02, 8.83, 20.89], [-3.37, 6.35, 20.89], [-0.03, 10.29, 21.29], [-5.0, 8.7, 23.19], [-0.02, 10.1, 23.53], [-5.03, 7.58, 23.59], [1.64, 11.52, 23.92], [5.04, 6.55, 7.01], [-0.0, 2.96, 7.45], [5.04, 5.53, 7.37], [-1.68, 4.42, 7.78], [-0.0, 2.78, 9.7], [-1.68, 4.23, 10.09], [-0.0, 1.74, 10.14], [-0.0, 0.69, 10.57], [-1.68, 3.95, 12.37], [-0.0, 0.42, 12.82], [-1.68, 2.91, 12.82], [5.04, 6.83, 13.26], [-0.0, 0.12, 15.05], [5.04, 6.53, 15.5], [-0.0, 4.04, 15.5], [3.36, 7.97, 15.94], [5.04, 6.23, 17.73], [-0.0, 2.7, 18.17], [5.04, 5.18, 18.17], [-1.68, 4.13, 18.62], [-0.02, 2.45, 20.43], [-1.7, 3.9, 20.91], [0.01, 1.41, 20.86], [3.36, 5.3, 21.24], [-1.72, 3.67, 23.2], [3.35, 5.12, 23.47], [-1.69, 2.57, 23.56], [5.06, 6.48, 23.85], [-5.08, 10.32, 43.39], [-2.07, 5.82, 43.29], [-0.49, 0.82, 42.66], [-2.36, 3.64, 42.58], [1.29, 11.61, 42.43], [-0.38, 2.93, 41.63], [-0.68, 12.34, 41.43], [1.17, 9.55, 41.39], [-0.37, 14.52, 40.75], [3.31, 9.07, 40.63], [1.49, 12.04, 38.64], [5.17, 6.61, 38.46], [-3.1, 6.62, 37.89], [-1.25, 3.81, 37.78], [-1.54, 13.25, 37.66], [3.5, 9.52, 36.79], [0.43, 12.51, 36.67], [5.3, 5.37, 36.56], [0.13, 10.34, 36.0], [3.17, 5.83, 35.81], [-4.94, 10.33, 33.87], [-1.91, 5.82, 33.7], [-0.36, 0.86, 33.12], [-2.2, 3.65, 33.02], [1.45, 11.6, 32.9], [-0.23, 2.91, 32.03], [-0.52, 12.34, 31.9], [1.32, 9.54, 31.8], [-0.24, 14.52, 31.22], [3.45, 9.09, 31.05], [1.66, 12.07, 29.02], [5.39, 6.66, 28.93], [-2.92, 6.63, 28.28], [-1.06, 3.86, 28.22], [-1.36, 13.24, 28.02], [-3.04, 4.58, 27.21], [0.6, 12.49, 27.06], [5.46, 5.43, 27.02], [0.34, 10.29, 26.46], [3.34, 5.9, 26.36], [-1.72, 12.8, 43.39], [1.29, 8.3, 43.29], [2.87, 3.31, 42.66], [1.0, 6.13, 42.58], [-2.06, 9.12, 42.43], [2.98, 5.41, 41.63], [-4.03, 9.85, 41.43], [-2.19, 7.07, 41.39], [-3.73, 12.04, 40.75], [-0.05, 6.59, 40.63], [-1.87, 9.56, 38.64], [1.81, 4.13, 38.46], [0.26, 9.1, 37.89], [2.11, 6.29, 37.78], [-4.9, 10.77, 37.66], [0.14, 7.04, 36.79], [-2.93, 10.02, 36.67], [1.94, 2.89, 36.56], [-3.23, 7.85, 36.0], [-0.19, 3.35, 35.81], [-1.58, 12.82, 33.87], [1.45, 8.3, 33.7], [3.0, 3.34, 33.12], [1.16, 6.13, 33.02], [-1.91, 9.12, 32.9], [3.13, 5.4, 32.03], [-3.88, 9.86, 31.9], [-2.04, 7.06, 31.8], [-3.6, 12.03, 31.22], [0.09, 6.6, 31.05], [-1.71, 9.57, 29.1], [1.96, 4.09, 28.92], [0.43, 9.07, 28.37], [2.27, 6.28, 28.32], [-4.74, 10.77, 28.03], [0.33, 7.03, 27.28], [-2.74, 10.06, 27.13], [2.1, 2.91, 26.98], [-3.02, 7.91, 26.4], [-0.04, 3.36, 26.26]], "relaxed_positions_A": [[-1.68, 6.55, 7.01], [-0.0, 7.92, 7.45], [-1.68, 5.53, 7.37], [-1.68, 9.38, 7.78], [-0.0, 7.75, 9.7], [-1.68, 9.2, 10.09], [-0.0, 6.71, 10.14], [-0.0, 5.66, 10.57], [-1.68, 8.92, 12.37], [0.0, 5.39, 12.82], [-1.68, 7.88, 12.82], [-1.68, 6.83, 13.26], [0.0, 5.09, 15.05], [-1.68, 6.53, 15.5], [0.0, 9.01, 15.5], [-3.36, 7.97, 15.94], [-1.68, 6.23, 17.73], [0.0, 7.66, 18.17], [-1.68, 5.18, 18.17], [-1.68, 9.1, 18.62], [0.01, 7.38, 20.44], [-1.68, 8.81, 20.89], [0.0, 6.34, 20.89], [-3.38, 5.32, 21.35], [-1.7, 8.66, 23.19], [-3.39, 5.11, 23.63], [-1.68, 7.52, 23.57], [-1.67, 6.49, 23.87], [-1.68, 11.52, 7.01], [-0.0, 12.89, 7.45], [-1.68, 10.49, 7.37], [5.04, 4.42, 7.78], [-0.0, 12.72, 9.7], [5.04, 4.23, 10.09], [-0.0, 11.68, 10.14], [-0.0, 10.63, 10.57], [5.04, 3.95, 12.37], [0.0, 10.36, 12.82], [-1.68, 12.84, 12.82], [-1.68, 11.8, 13.26], [0.0, 10.06, 15.05], [-1.68, 11.5, 15.5], [0.0, 13.98, 15.5], [3.36, 3.0, 15.94], [-1.68, 11.19, 17.73], [0.0, 12.63, 18.17], [-1.68, 10.15, 18.17], [5.04, 4.13, 18.62], [0.01, 12.38, 20.43], [5.07, 3.88, 20.89], [-0.0, 11.33, 20.85], [-3.35, 10.29, 21.28], [-1.64, 13.62, 23.22], [-3.33, 10.13, 23.5], [-1.66, 12.53, 23.66], [-1.67, 11.51, 24.06], [1.68, 1.58, 7.01], [3.36, 2.96, 7.45], [-5.04, 10.49, 7.37], [1.68, 4.42, 7.78], [3.36, 2.78, 9.7], [1.68, 4.23, 10.09], [-3.36, 11.68, 10.14], [-3.36, 10.63, 10.57], [1.68, 3.95, 12.37], [-3.36, 10.36, 12.82], [1.68, 2.91, 12.82], [1.68, 1.86, 13.26], [-3.36, 10.06, 15.05], [1.68, 1.56, 15.5], [3.36, 4.04, 15.5], [0.0, 3.0, 15.94], [1.68, 1.26, 17.73], [3.36, 2.7, 18.17], [-5.04, 10.15, 18.17], [1.68, 4.13, 18.62], [-3.35, 12.39, 20.44], [1.67, 3.87, 20.88], [-3.35, 11.34, 20.84], [0.03, 0.36, 21.3], [1.7, 3.59, 23.21], [0.06, 0.19, 23.53], [1.72, 2.55, 23.71], [1.74, 1.54, 24.21], [1.68, 6.55, 7.01], [3.36, 7.92, 7.45], [1.68, 5.53, 7.37], [1.68, 9.38, 7.78], [3.36, 7.75, 9.7], [1.68, 9.2, 10.09], [3.36, 6.71, 10.14], [3.36, 5.66, 10.57], [1.68, 8.92, 12.37], [3.36, 5.39, 12.82], [1.68, 7.88, 12.82], [1.68, 6.83, 13.26], [3.36, 5.09, 15.05], [1.68, 6.53, 15.5], [3.36, 9.01, 15.5], [0.0, 7.97, 15.94], [1.68, 6.23, 17.73], [3.36, 7.66, 18.17], [1.68, 5.18, 18.17], [1.68, 9.1, 18.62], [3.36, 7.41, 20.43], [1.67, 8.84, 20.9], [3.36, 6.36, 20.83], [0.0, 5.3, 21.32], [1.66, 8.67, 23.19], [-0.02, 5.07, 23.58], [1.64, 7.53, 23.5], [1.65, 6.48, 23.76], [1.68, 11.52, 7.01], [-3.36, 7.92, 7.45], [1.68, 10.49, 7.37], [-5.04, 9.38, 7.78], [-3.36, 7.75, 9.7], [-5.04, 9.2, 10.09], [-3.36, 6.71, 10.14], [-3.36, 5.66, 10.57], [-5.04, 8.92, 12.37], [-3.36, 5.39, 12.82], [-5.04, 7.88, 12.82], [1.68, 11.8, 13.26], [-3.36, 5.09, 15.05], [1.68, 11.5, 15.5], [-3.36, 9.01, 15.5], [0.0, 12.93, 15.94], [1.68, 11.19, 17.73], [-3.36, 7.66, 18.17], [1.68, 10.15, 18.17], [-5.04, 9.1, 18.62], [-3.36, 7.39, 20.43], [-5.02, 8.83, 20.89], [-3.37, 6.35, 20.89], [-0.03, 10.28, 21.28], [-5.0, 8.7, 23.19], [-0.02, 10.09, 23.51], [-5.04, 7.57, 23.59], [1.64, 11.52, 23.94], [5.04, 6.55, 7.01], [-0.0, 2.96, 7.45], [5.04, 5.53, 7.37], [-1.68, 4.42, 7.78], [-0.0, 2.78, 9.7], [-1.68, 4.23, 10.09], [-0.0, 1.74, 10.14], [-0.0, 0.69, 10.57], [-1.68, 3.95, 12.37], [0.0, 0.42, 12.82], [-1.68, 2.91, 12.82], [5.04, 6.83, 13.26], [0.0, 0.12, 15.05], [5.04, 6.53, 15.5], [0.0, 4.04, 15.5], [3.36, 7.97, 15.94], [5.04, 6.23, 17.73], [0.0, 2.7, 18.17], [5.04, 5.18, 18.17], [-1.68, 4.13, 18.62], [-0.02, 2.45, 20.43], [-1.7, 3.89, 20.9], [0.0, 1.41, 20.86], [3.36, 5.29, 21.24], [-1.72, 3.66, 23.19], [3.35, 5.11, 23.46], [-1.7, 2.56, 23.56], [5.06, 6.47, 23.87], [-4.96, 10.32, 43.35], [-1.96, 5.83, 43.25], [-0.37, 0.83, 42.63], [-2.24, 3.65, 42.54], [1.41, 11.61, 42.4], [-0.26, 2.93, 41.59], [-0.56, 12.34, 41.39], [1.28, 9.56, 41.35], [-0.26, 14.53, 40.72], [3.42, 9.08, 40.59], [1.6, 12.05, 38.6], [5.29, 6.62, 38.42], [-2.98, 6.62, 37.85], [-1.14, 3.81, 37.74], [-1.43, 13.26, 37.62], [3.61, 9.53, 36.76], [0.54, 12.51, 36.64], [5.42, 5.38, 36.52], [0.25, 10.34, 35.96], [3.28, 5.84, 35.77], [-4.83, 10.34, 33.84], [-1.8, 5.82, 33.66], [-0.24, 0.86, 33.08], [-2.09, 3.65, 32.98], [1.56, 11.61, 32.86], [-0.12, 2.92, 32.0], [-0.41, 12.35, 31.87], [1.43, 9.55, 31.77], [-0.13, 14.52, 31.19], [3.56, 9.09, 31.02], [1.67, 12.09, 29.01], [5.4, 6.66, 28.91], [-2.92, 6.63, 28.26], [-1.06, 3.86, 28.18], [-1.37, 13.26, 28.06], [-3.05, 4.58, 27.18], [0.58, 12.5, 27.06], [5.45, 5.42, 27.0], [0.34, 10.3, 26.45], [3.34, 5.91, 26.33], [-1.6, 12.81, 43.35], [1.4, 8.31, 43.25], [2.99, 3.31, 42.63], [1.12, 6.13, 42.54], [-1.95, 9.13, 42.4], [3.1, 5.42, 41.59], [-3.92, 9.86, 41.39], [-2.08, 7.07, 41.35], [-3.62, 12.04, 40.72], [0.06, 6.6, 40.59], [-1.76, 9.57, 38.6], [1.93, 4.13, 38.42], [0.38, 9.1, 37.85], [2.22, 6.3, 37.74], [-4.79, 10.77, 37.62], [0.25, 7.04, 36.76], [-2.82, 10.03, 36.64], [2.06, 2.89, 36.52], [-3.11, 7.86, 35.96], [-0.08, 3.35, 35.77], [-1.47, 12.82, 33.84], [1.56, 8.31, 33.66], [3.12, 3.34, 33.08], [1.27, 6.14, 32.98], [-1.8, 9.12, 32.86], [3.24, 5.4, 32.0], [-3.77, 9.86, 31.87], [-1.93, 7.07, 31.77], [-3.49, 12.04, 31.19], [0.21, 6.61, 31.02], [-1.71, 9.57, 29.09], [1.96, 4.1, 28.9], [0.43, 9.07, 28.35], [2.26, 6.28, 28.29], [-4.74, 10.77, 28.04], [0.32, 7.05, 27.25], [-2.74, 10.06, 27.13], [2.1, 2.91, 26.96], [-3.01, 7.91, 26.38], [-0.03, 3.35, 26.23]], "largest_force_eV_per_A": 0.064}, "run_times": ["structure search with the learned potential PET-MAD and D3 (248 atoms): 1,152 s on 16 vCPUs (AMD EPYC).", "r²SCAN+rVV10 potentials and edges of a bulk crystal in our DFT code, 2 runs (4 to 20 atoms): 4 to 8 s each on 16 vCPUs (AMD EPYC).", "HSE06 band edges of a bulk crystal in our DFT code, 2 runs (4 to 20 atoms): 9 to 20 s each on 16 vCPUs (AMD EPYC, Intel Xeon).", "r²SCAN+rVV10 relaxation of a slab in our DFT code, 3 runs (80 to 248 atoms): 138 to 295 s each on 16 vCPUs (Intel Xeon).", "r²SCAN+rVV10 single point of a slab in our DFT code, 3 runs (80 to 248 atoms): 71 to 342 s each on 16 vCPUs (Intel Xeon)."]}